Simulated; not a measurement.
{"material": "I-42d MgSiAs₂(101) on Pnma BiCuS₂(001)", "family": "junctions of semiconductors and insulators", "design": {"substrate": "BiCuS2", "film": "MgSiAs2", "fit": 1}, "method": "One abrupt interface between two stoichiometric slabs in vacuum, at 0 K, with the film strained to the substrate. Indices are on the axes of each space group's standard setting. Each crystal was relaxed beforehand in r²SCAN+rVV10 in VASP. The learned potential PET-MAD ranked its faces and endings, and with D3 chose the arrangement, and but for magnetic metals and some other magnets set the film's thinning and inner displacements and each slab's far face, which DFT holds as they are. r²SCAN+rVV10 in our DFT code (PAW, 480 eV, dipole correction) relaxed up to 6 Å on each side of the interface, and the same atoms of each slab alone, for up to three pairs of endings. The values are those of the pair with the highest work of separation less the cost of its two cuts, which is the potential's less what the bare slabs gain in DFT. Band edges are those of the unstrained bulk crystals in HSE06, plus any spin–orbit shift, lined up by the atoms' potentials in each slab's middle, and followed to the interface along any field there. The spin–orbit shifts of BiCuS₂ are HSE06's own, on that build. They're how far the whole zone's edges move, against the mean potential, when the coupling is turned on. The spin–orbit shifts of MgSiAs₂ are from r²SCAN in VASP.", "check_against_measurements": {"summary": "The valence offsets were compared with published measurements on 103 pairs, whatever face was measured, and the conduction offsets on 40, many of them derived from measured gaps. They were 0.91 and 0.93 eV off (root mean square). Half of the valence offsets were within 0.38 eV, but 19 missed by over 1 eV, and the worst by 3.9 eV. Sorted afterwards, those with a face that is said to be made neutral by a partly filled plane, or with a warning of a field, did no better than predicting no change, and those with a gap of over 6 eV were about 1.2 eV off. The work and the dipole are unchecked. About a fifth of the library was added after this comparison: most of its magnets, ordered alloys and semimetals, every crystal of over 24 atoms, and those with Pr, Nd or a noble gas.", "properties": {"valence offset": {"bar": "missed, with a mean error in a change of 0.92 eV, against a bar of 0.35 and 1.76 for predicting no change", "least_change_taken_as_resolved": "0.95 eV"}, "conduction offset": {"bar": "missed, with a mean error in a change of 0.70 eV, against a bar of 0.35 and 1.42 for predicting no change", "least_change_taken_as_resolved": "0.95 eV"}}}, "known_limit": "Our DFT code often warns that a k-mesh, which is shifted off Γ, lacks the crystal's symmetry. For 107 bulk crystals with that warning, the HSE06 gaps were within 0.1 eV of VASP's. Its effect on the slabs is untested.", "warnings": ["Nothing tests how far the two crystals would react in time, or whether this interface could be grown. Other faces, endings or oxygen contents can give very different values."], "caution": "Some of these results are doubtful; see the notes after them.", "substrate": {"formula": "BiCuS2", "space_group": "Pnma", "lattice_lengths_A": [6.179, 3.892, 14.384], "face": "(001)", "cells_in_the_ending": 1, "outer_planes_before_relaxing": "CuS, S at 1.2 Å, Bi at 1.7 Å", "on_the_relaxed_bare_face": "each element's outermost atom lies at a depth of 0.0 Å for S, 0.7 Å for Cu and 1.7 Å for Bi", "hse06_gap_eV": 1.08, "r2scan_rvv10_gap_without_spin_orbit_coupling_eV": 0.73, "spin_orbit_coupling_included": true, "bare_ionisation_energy_eV": 6.0, "bare_electron_affinity_eV": 4.92}, "film": {"formula": "MgSiAs2", "space_group": "I-42d", "lattice_lengths_A": [5.901, 5.901, 10.67], "face": "(101)", "cells_in_the_ending": 2, "outer_planes_before_relaxing": "Mg, As at 0.6 Å, Mg at 1.3 Å, As₂ at 2.1 Å", "on_the_relaxed_bare_face": "each element's outermost atom lies at a depth of 0.0 Å for As, 0.7 Å for Mg and 2.1 Å for Si", "note": "The lattice lengths are the unstrained crystal's, and the bare levels the strained film's.", "hse06_gap_eV": 1.76, "r2scan_rvv10_gap_without_spin_orbit_coupling_eV": 1.47, "spin_orbit_coupling_included": true, "bare_ionisation_energy_eV": 5.4, "bare_electron_affinity_eV": 3.65}, "fit": "2 cells of MgSiAs₂(101) on 3 of BiCuS₂(001), with [010] along [100], in 72.1 Å² and 176 atoms; the film is strained by +4.7% and −4.2% in the plane and −0.6% along its normal", "values": {"valence_offset_eV": 0.65, "conduction_offset_eV": 1.32, "work_of_separation_J_per_m2": 0.61, "shortest_distance_across_A": 2.41, "interface_dipole_eV": 0.05, "alignment": "staggered (type II), with the lower conduction edge in BiCuS₂ and the higher valence edge in MgSiAs₂"}, "standard_errors": {}, "definitions": {"valence_offset_eV": "The film's valence edge less the substrate's.", "conduction_offset_eV": "The film's conduction edge less the substrate's.", "work_of_separation_J_per_m2": "The energy to part the interface into two relaxed slabs, with the film still strained.", "shortest_distance_across_A": "The shortest distance between an atom of the substrate and one of the film.", "interface_dipole_eV": "How far joining raises the film's levels against the substrate's, from where a common vacuum level puts them."}, "search": ["the learned potential PET-MAD, with D3's dispersion, relaxed 32 placings of 2 pairs of endings, and has a work of separation of 0.67 J/m² for this one", "BiCuS₂ ends, before relaxing and in one cell of its face, in CuS, S at 1.2 Å, Bi at 1.7 Å", "MgSiAs₂(101) is made neutral by a partly filled outer plane, and ends, before relaxing and in 2 cells of its face, in Mg, As at 0.6 Å, Mg at 1.3 Å, As₂ at 2.1 Å"], "other_endings": ["in the same DFT with MgSiAs₂ ending in As, Mg₂ at 0.6 Å, As₂ at 1.5 Å, Si₂ at 1.9 Å, which ranks 0.27 J/m² behind: valence offset +0.31 eV, conduction offset +0.98 eV, dipole −0.19 eV and work of separation 0.52 J/m², with a bare ionisation energy of 5.51 eV for MgSiAs₂ and As–Cu nearest across (its joined cell's furthest atom, of Mg, moved 1.34 Å; less sure, for states deep in a bare slab's gap, a rearranged joined cell and a rearranged bare slab)"], "bonding": "shortest distance across 2.41 Å (As–Cu, the film's atom first); contacts within 1.17 times their covalent radii and 0.7 Å of both atoms' shortest: As–Cu 2.8 per nm² at 2.41–2.44 Å, Mg–S 2.8 per nm² at 2.54–2.57 Å, Mg–Cu 1.4 per nm² at 2.79 Å", "structure": {"cell_A": [[0.0, 6.179, 0.0], [-11.675, 0.0, 0.0], [0.0, 0.0, 69.12]], "symbols": "S Cu S Bi Bi S Cu S S Cu S Bi Bi S Cu S S Cu S Bi Bi S Cu S S Cu S Bi Bi S Cu S S Cu S Bi Bi S Cu S S Cu S Bi Bi S Cu S S Cu S Bi Bi S Cu S S Cu S Bi Bi S Cu S S Cu S Bi Bi S Cu S S Cu S Bi Bi S Cu S S Cu S Bi Bi S Cu S S Cu S Bi Bi S Cu S Mg As Mg As As Si Si As As Si Si As As Mg Mg As As Mg Mg As As Si Si As As Si Si As As Mg Mg As As Mg Mg As As Si Si As As Si Si As As Mg Mg As As Mg Mg As As Si Si As As Si Si As As Mg Mg As As Mg Mg As As Si Si As As Si Si As As Mg As Mg", "substrate_atoms": 96, "positions_from_the_learned_potential_A": [[-4.86, 5.33, 7.38], [-4.86, 1.26, 8.08], [-6.81, 2.24, 8.56], [-6.81, 4.76, 9.08], [-4.87, 1.47, 11.06], [-4.86, 3.98, 11.54], [-6.81, 4.66, 12.6], [-6.81, 0.75, 12.71], [-6.81, 3.84, 14.73], [-6.81, 1.57, 14.84], [-4.86, 0.85, 15.9], [-4.86, 4.52, 16.43], [-6.81, 1.66, 18.21], [-6.81, 5.32, 18.74], [-4.86, 4.61, 19.79], [-4.86, 2.34, 19.91], [-4.86, 5.42, 21.92], [-4.86, 1.52, 22.04], [-6.81, 2.24, 23.09], [-6.81, 4.75, 23.62], [-4.86, 1.43, 25.4], [-4.86, 3.94, 25.93], [-6.81, 4.66, 26.98], [-6.81, 0.75, 27.1], [-6.81, 3.84, 29.11], [-6.81, 1.57, 29.23], [-4.89, 0.86, 30.24], [-4.88, 4.54, 30.85], [-6.82, 1.62, 32.78], [-6.65, 5.3, 33.39], [-4.58, 4.61, 34.4], [-4.8, 2.31, 34.36], [-0.97, 5.33, 7.38], [-0.97, 1.26, 8.08], [-2.92, 2.24, 8.56], [-2.92, 4.76, 9.08], [-0.98, 1.47, 11.06], [-0.97, 3.98, 11.54], [-2.92, 4.66, 12.6], [-2.92, 0.75, 12.71], [-2.92, 3.84, 14.73], [-2.92, 1.57, 14.84], [-0.97, 0.85, 15.9], [-0.97, 4.52, 16.43], [-2.92, 1.66, 18.21], [-2.92, 5.32, 18.74], [-0.97, 4.61, 19.79], [-0.97, 2.34, 19.91], [-0.97, 5.42, 21.92], [-0.97, 1.52, 22.04], [-2.92, 2.24, 23.09], [-2.92, 4.75, 23.62], [-0.97, 1.43, 25.4], [-0.97, 3.94, 25.93], [-2.92, 4.66, 26.98], [-2.92, 0.75, 27.1], [-2.92, 3.84, 29.11], [-2.92, 1.57, 29.23], [-0.95, 0.88, 30.28], [-1.0, 4.53, 30.8], [-2.94, 1.73, 32.36], [-2.93, 5.35, 32.79], [-1.21, 4.62, 34.26], [-1.01, 2.35, 34.12], [-8.76, 5.33, 7.38], [-8.75, 1.26, 8.08], [-10.7, 2.24, 8.56], [-10.7, 4.76, 9.08], [-8.76, 1.47, 11.06], [-8.76, 3.98, 11.54], [-10.7, 4.66, 12.6], [-10.7, 0.75, 12.71], [-10.7, 3.84, 14.73], [-10.7, 1.57, 14.84], [-8.76, 0.85, 15.9], [-8.76, 4.52, 16.43], [-10.7, 1.66, 18.21], [-10.7, 5.32, 18.74], [-8.76, 4.61, 19.79], [-8.76, 2.34, 19.91], [-8.76, 5.42, 21.92], [-8.76, 1.52, 22.04], [-10.7, 2.24, 23.09], [-10.7, 4.75, 23.62], [-8.76, 1.43, 25.4], [-8.76, 3.94, 25.93], [-10.7, 4.66, 26.98], [-10.7, 0.75, 27.1], [-10.7, 3.84, 29.11], [-10.7, 1.57, 29.23], [-8.75, 0.84, 30.32], [-8.75, 4.48, 30.73], [-10.59, 1.62, 32.69], [-10.76, 5.47, 33.8], [-8.71, 4.47, 33.91], [-8.73, 2.3, 34.47], [-1.83, 3.3, 60.93], [-11.54, 1.91, 61.74], [-10.02, 3.45, 60.33], [-2.15, 5.64, 59.89], [-7.63, 2.3, 60.11], [-0.22, 0.84, 59.71], [-6.05, 3.64, 59.1], [-3.97, 2.65, 59.12], [-10.06, 5.71, 58.95], [-2.26, 4.03, 58.18], [-8.18, 0.8, 58.35], [-0.56, 2.37, 57.87], [-6.35, 5.53, 57.86], [-10.31, 3.92, 56.99], [-4.32, 0.89, 57.15], [-2.64, 5.27, 56.27], [-8.45, 2.11, 56.38], [-0.76, 0.85, 55.72], [-6.6, 3.94, 55.72], [-10.53, 5.45, 54.89], [-4.69, 2.36, 54.89], [-8.83, 0.84, 54.43], [-2.99, 3.93, 54.43], [-1.17, 2.61, 53.8], [-7.01, 5.7, 53.8], [-11.04, 3.93, 53.15], [-5.2, 0.84, 53.15], [-9.34, 2.37, 52.7], [-3.5, 5.46, 52.7], [-7.43, 3.94, 51.87], [-1.59, 0.85, 51.87], [-11.49, 5.21, 51.22], [-5.65, 2.12, 51.22], [-9.7, 0.85, 50.58], [-3.87, 3.94, 50.58], [-7.79, 5.45, 49.76], [-1.96, 2.36, 49.76], [-6.1, 0.84, 49.3], [-0.26, 3.93, 49.3], [-10.12, 2.61, 48.66], [-4.28, 5.7, 48.66], [-8.3, 3.93, 48.02], [-2.47, 0.84, 48.02], [-6.6, 2.37, 47.56], [-0.76, 5.46, 47.56], [-4.69, 3.94, 46.74], [-10.53, 0.85, 46.74], [-8.75, 5.21, 46.09], [-2.92, 2.12, 46.09], [-6.97, 0.85, 45.45], [-1.13, 3.94, 45.45], [-5.06, 5.45, 44.62], [-10.9, 2.36, 44.62], [-3.36, 0.84, 44.16], [-9.2, 3.93, 44.16], [-7.38, 2.61, 43.53], [-1.54, 5.7, 43.53], [-5.57, 3.93, 42.88], [-11.41, 0.84, 42.88], [-3.87, 2.37, 42.43], [-9.71, 5.46, 42.43], [-1.96, 3.94, 41.61], [-7.8, 0.85, 41.61], [-5.95, 5.23, 40.94], [-0.07, 2.18, 41.05], [-4.13, 0.86, 40.29], [-10.13, 4.01, 40.09], [-2.13, 5.52, 39.59], [-8.04, 2.51, 39.45], [-0.44, 0.94, 39.14], [-6.23, 3.99, 38.94], [-4.38, 2.65, 38.36], [-10.43, 5.8, 38.1], [-2.49, 3.97, 37.85], [-8.37, 0.65, 38.15], [-0.56, 2.62, 37.56], [-6.8, 5.46, 37.13], [-4.71, 0.85, 36.43], [-2.81, 5.27, 35.95], [-0.55, 0.57, 35.89]], "relaxed_positions_A": [[-4.86, 5.33, 7.38], [-4.86, 1.26, 8.08], [-6.81, 2.24, 8.56], [-6.81, 4.76, 9.08], [-4.87, 1.47, 11.06], [-4.86, 3.98, 11.54], [-6.81, 4.66, 12.6], [-6.81, 0.75, 12.71], [-6.81, 3.84, 14.73], [-6.81, 1.57, 14.84], [-4.86, 0.85, 15.9], [-4.86, 4.52, 16.43], [-6.81, 1.66, 18.21], [-6.81, 5.32, 18.74], [-4.86, 4.61, 19.79], [-4.86, 2.34, 19.91], [-4.86, 5.42, 21.92], [-4.86, 1.52, 22.04], [-6.81, 2.24, 23.09], [-6.81, 4.75, 23.62], [-4.86, 1.43, 25.4], [-4.86, 3.94, 25.93], [-6.81, 4.66, 26.98], [-6.81, 0.75, 27.1], [-6.81, 3.84, 29.11], [-6.81, 1.57, 29.23], [-4.9, 0.87, 30.25], [-4.86, 4.54, 30.86], [-6.82, 1.6, 32.8], [-6.63, 5.26, 33.37], [-4.58, 4.53, 34.41], [-4.81, 2.26, 34.39], [-0.97, 5.33, 7.38], [-0.97, 1.26, 8.08], [-2.92, 2.24, 8.56], [-2.92, 4.76, 9.08], [-0.98, 1.47, 11.06], [-0.97, 3.98, 11.54], [-2.92, 4.66, 12.6], [-2.92, 0.75, 12.71], [-2.92, 3.84, 14.73], [-2.92, 1.57, 14.84], [-0.97, 0.85, 15.9], [-0.97, 4.52, 16.43], [-2.92, 1.66, 18.21], [-2.92, 5.32, 18.74], [-0.97, 4.61, 19.79], [-0.97, 2.34, 19.91], [-0.97, 5.42, 21.92], [-0.97, 1.52, 22.04], [-2.92, 2.24, 23.09], [-2.92, 4.75, 23.62], [-0.97, 1.43, 25.4], [-0.97, 3.94, 25.93], [-2.92, 4.66, 26.98], [-2.92, 0.75, 27.1], [-2.92, 3.84, 29.11], [-2.92, 1.57, 29.23], [-0.95, 0.88, 30.28], [-1.01, 4.55, 30.81], [-2.96, 1.7, 32.43], [-2.93, 5.33, 32.78], [-1.17, 4.63, 34.33], [-1.02, 2.33, 34.15], [-8.76, 5.33, 7.38], [-8.75, 1.26, 8.08], [-10.7, 2.24, 8.56], [-10.7, 4.76, 9.08], [-8.76, 1.47, 11.06], [-8.76, 3.98, 11.54], [-10.7, 4.66, 12.6], [-10.7, 0.75, 12.71], [-10.7, 3.84, 14.73], [-10.7, 1.57, 14.84], [-8.76, 0.85, 15.9], [-8.76, 4.52, 16.43], [-10.7, 1.66, 18.21], [-10.7, 5.32, 18.74], [-8.76, 4.61, 19.79], [-8.76, 2.34, 19.91], [-8.76, 5.42, 21.92], [-8.76, 1.52, 22.04], [-10.7, 2.24, 23.09], [-10.7, 4.75, 23.62], [-8.76, 1.43, 25.4], [-8.76, 3.94, 25.93], [-10.7, 4.66, 26.98], [-10.7, 0.75, 27.1], [-10.7, 3.84, 29.11], [-10.7, 1.57, 29.23], [-8.75, 0.84, 30.31], [-8.75, 4.49, 30.74], [-10.6, 1.61, 32.69], [-10.77, 5.37, 33.6], [-8.7, 4.45, 33.88], [-8.75, 2.28, 34.48], [-1.83, 3.32, 60.98], [-11.55, 1.93, 61.78], [-10.02, 3.46, 60.38], [-2.15, 5.66, 59.94], [-7.63, 2.31, 60.16], [-0.22, 0.85, 59.76], [-6.05, 3.66, 59.15], [-3.97, 2.67, 59.17], [-10.06, 5.72, 59.0], [-2.26, 4.05, 58.23], [-8.18, 0.82, 58.4], [-0.57, 2.38, 57.91], [-6.35, 5.55, 57.91], [-10.31, 3.93, 57.03], [-4.32, 0.91, 57.2], [-2.64, 5.29, 56.32], [-8.45, 2.13, 56.43], [-0.76, 0.86, 55.76], [-6.6, 3.95, 55.76], [-10.53, 5.47, 54.94], [-4.69, 2.38, 54.94], [-8.83, 0.86, 54.48], [-2.99, 3.95, 54.48], [-1.18, 2.63, 53.84], [-7.01, 5.72, 53.84], [-11.04, 3.95, 53.2], [-5.2, 0.86, 53.2], [-9.34, 2.38, 52.74], [-3.5, 5.47, 52.74], [-7.43, 3.96, 51.92], [-1.59, 0.87, 51.92], [-11.49, 5.22, 51.27], [-5.65, 2.13, 51.27], [-9.7, 0.86, 50.63], [-3.87, 3.95, 50.63], [-7.8, 5.47, 49.81], [-1.96, 2.38, 49.81], [-6.1, 0.86, 49.35], [-0.26, 3.95, 49.35], [-10.12, 2.63, 48.71], [-4.28, 5.72, 48.71], [-8.3, 3.95, 48.06], [-2.47, 0.86, 48.06], [-6.6, 2.38, 47.61], [-0.77, 5.47, 47.61], [-4.7, 3.96, 46.79], [-10.53, 0.87, 46.79], [-8.75, 5.22, 46.14], [-2.92, 2.13, 46.14], [-6.97, 0.86, 45.5], [-1.13, 3.95, 45.5], [-5.06, 5.47, 44.67], [-10.9, 2.38, 44.67], [-3.36, 0.86, 44.21], [-9.2, 3.95, 44.21], [-7.38, 2.63, 43.57], [-1.54, 5.72, 43.57], [-5.57, 3.95, 42.93], [-11.41, 0.86, 42.93], [-3.87, 2.38, 42.47], [-9.71, 5.47, 42.47], [-1.96, 3.96, 41.65], [-7.8, 0.87, 41.65], [-5.95, 5.24, 40.97], [-0.06, 2.19, 41.09], [-4.14, 0.88, 40.35], [-10.14, 4.04, 40.16], [-2.13, 5.56, 39.64], [-8.05, 2.55, 39.45], [-0.42, 0.96, 39.17], [-6.21, 4.01, 38.98], [-4.37, 2.66, 38.41], [-10.4, 5.81, 38.14], [-2.48, 3.99, 37.91], [-8.35, 0.66, 38.2], [-0.54, 2.68, 37.61], [-6.78, 5.47, 37.16], [-4.69, 0.84, 36.53], [-2.83, 5.23, 35.97], [-0.71, 0.63, 36.01]], "largest_force_eV_per_A": 0.035}, "notes_on_the_results": {"warnings": ["MgSiAs₂'s bare levels, and so the dipole, are those of its partly filled plane, and may be far from a real surface's. So may the line-up, where the crystals hardly bond.", "Alone, the slab of MgSiAs₂ has rearranged, moving an atom of Mg by 1.4 Å, much as in the joined cell. Its bare levels are that slab's, and the work is measured against it.", "The comparison with measurements had no search of the whole zone, and took every spin–orbit shift from r²SCAN, so it doesn't test how the edges of BiCuS₂ are found here."]}, "run_times": ["structure search with the learned potential PET-MAD and D3 (176 atoms): 368 s on 16 vCPUs (AMD EPYC).", "r²SCAN+rVV10 potentials and edges of a bulk crystal in our DFT code, 2 runs (8 to 16 atoms): 9 to 14 s each on 16 vCPUs (AMD EPYC, Intel Xeon).", "HSE06 band edges of a bulk crystal in our DFT code (16 atoms): 8 s on 60 vCPUs (AMD EPYC).", "HSE06 band edges of a bulk crystal in our DFT code (8 atoms): 16 s on 16 vCPUs (AMD EPYC).", "r²SCAN+rVV10 relaxation of a slab in our DFT code, 5 runs (80 to 176 atoms): 161 to 1,798 s each on 16 vCPUs (Intel Xeon).", "r²SCAN+rVV10 single point of a slab in our DFT code, 5 runs (80 to 176 atoms): 87 to 1,026 s each on 16 vCPUs (Intel Xeon).", "HSE06 band edges of BiCuS₂, at listed points and over the zone, in our DFT code (16 atoms): 25 s on 16 vCPUs (AMD EPYC).", "HSE06 band edges of BiCuS₂ over the zone, without and with spin–orbit coupling, each started from r²SCAN, in our DFT code (16 atoms): 782 s on 16 vCPUs (Intel Xeon).", "HSE06 band edges of MgSiAs₂, at listed points and over the zone, in our DFT code (8 atoms): 13 s on 16 vCPUs (AMD EPYC)."]}